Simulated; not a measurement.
{"formula": "RbRe2O2F9", "space_group": "P2/c", "property": "Bader charges", "method": {"name": "r²SCAN+rVV10, with Bader's analysis of the density", "program": "our DFT code", "known_error": "In our tests on over 100 crystals, our DFT code's and VASP's mean charges of an element differed by 0.01 e in the median, and by about 0.3 e at most, in perchlorates, where our DFT code's match a calculation with all the electrons."}, "notes": ["Sites are numbered by element in the order of the structure's list, and are given only where an element's atoms differ by 0.05 e or more.", "A Bader charge is not an oxidation state: in a salt it's usually smaller, and in an alloy it also counts how the atoms share the space.", "Our own script averages the atoms' charges, and gives any maximum of the density on a bond between two like atoms of a non-metal or metalloid to those atoms.", "The values leave out spin–orbit coupling.", "The remaining notes are on the crystal's structure and ground state.", "Without a U, the gap in r²SCAN+rVV10 of a compound with moments on an open d shell can be several times too narrow.", "With spin–orbit coupling a gap in r²SCAN+rVV10 is usually too narrow, so it needn't be nearer the real one than the gap without.", "The magnetic orders were compared without spin–orbit coupling, which is strong on Re, and can change which is lowest.", "r²SCAN+rVV10 can choose the wrong magnetic order, or give one to a crystal that really has none."], "caution": "The crystal's structure or ground state is in some doubt; see the notes after the results.", "values": {"mean_charges_e": {"Rb": 0.94, "Re": 3.07, "O": -0.68, "F": -0.64}, "charges_of_unlike_sites_e": {"F1": -0.75, "F2": -0.63, "F3": -0.62, "F4": -0.62, "F5": -0.62}, "mean_basin_volumes_Å3": {"Rb": 23.8, "Re": 9.6, "O": 15.7, "F": 14.0}}, "structure": {"cell": {"a": 5.69, "b": 5.08, "c": 14.505, "beta": 106.96}, "sites": [["Rb", "2e", 0, 0.1691, 0.25], ["Re", "4g", 0.3558, 0.2553, 0.6058], ["O", "4g", 0.2414, 0.3802, 0.4965], ["F", "2f", 0.5, 0.8975, 0.25], ["F", "4g", 0.1147, 0.3634, 0.6633], ["F", "4g", 0.2009, 0.0754, 0.0908], ["F", "4g", 0.3597, 0.0875, 0.9051], ["F", "4g", 0.4427, 0.4634, 0.3353]], "relaxed_in": "r²SCAN+rVV10", "starting_structure": "a guess, made by putting other elements into another crystal's structure, and relaxing or resizing it with learned potentials"}, "ground_state": {"method": "r²SCAN+rVV10", "program": "our DFT code", "energy_above_hull_meV_per_atom": 0, "magnetic_order": "ferrimagnetic", "kind_of_order_is_decided_in_this_method": false}, "notes_on_the_results": {"notes": ["The remaining notes are on the crystal's structure and ground state.", "The magnetic order is undecided, since the lowest states are too close to rank with confidence.", "The gap depends on the order: in r²SCAN+rVV10 and on the same k-points, another state, with opposed spins and no net moment, has a gap that is 0.05 eV wider."]}, "run_times": {"this_property": ["Our DFT code, r²SCAN+rVV10 single point with Bader charges (28 atoms, 96 k-points, spin-polarised): 3.3 min on 16 vCPUs (Intel Xeon)."]}}